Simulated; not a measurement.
{"formula": "La2Au5Al5", "space_group": "Pmmm", "property": "orbital make-up of the electronic states", "method": {"name": "r²SCAN, with Löwdin's projections of the states", "program": "our DFT code", "known_error": "In our tests on 61 crystals, our DFT code and VASP agreed within 0.05 eV on a centre and 1 point on a share nine times in ten, but another choice of orbitals often changes a share by 10 to 60% of itself, and typically moves a centre by 0.1 eV, or by 0.3 for an early metal's d and 0.7 for a metal's p."}, "notes": ["Our DFT code projects the states on free atoms' orbitals, made orthogonal by Löwdin's method, and our own script averages over energy, so counts and shares are approximate.", "A shell's centre is the mean energy of the middle 80% of its filled states, over all its element's atoms, and its marks are the means around their 10% and 90% points. Its count includes its share of the bonds, so a formally empty shell has one too.", "Energies are from the Fermi level, and states are counted down to −12 eV, or −17 for La 5d and Al 3p. A shell may have gaps between its marks, so its centre is a mean and needn't be a level. Weight in a distant band can pull a mark far out, and the centre too.", "Densities of states are of both spins, and are converged to about 5%, except beside narrow peaks and in dips. Those at the Fermi level are averaged over about 0.1 eV, so beside a steep edge they take in its tail.", "The rest of the states lies in shells that aren't named, such as most elements' outer s, or in no orbital, as between the atoms. Most metals' empty p shells aren't projected on, so their neighbours' counts and shares take in part of that weight.", "The d shell of La is wide enough to take in part of the neighbours' states, so its weight in the filled states and at the Fermi level can be too high.", "The f shell of La is empty in the free atom, so its count is mixed in from other states, and its weight in the filled states and at the Fermi level depends much on the projection.", "These states are calculated without spin–orbit coupling, which would split Au 5d."], "values": {"filled_shells": {"La 5d": {"electrons_per_atom": 2.2, "centre_eV": -2.63, "lower_mark_eV": -6.9, "upper_mark_eV": -0.4}, "La 4f": {"electrons_per_atom": 0.2, "centre_eV": -2.19, "lower_mark_eV": -6.1, "upper_mark_eV": -0.2}, "Au 5d": {"electrons_per_atom": 9.6, "centre_eV": -5.47, "lower_mark_eV": -6.8, "upper_mark_eV": -3.8}, "Al 3p": {"electrons_per_atom": 2.4, "centre_eV": -3.56, "lower_mark_eV": -7.8, "upper_mark_eV": -0.6}}, "states_at_the_fermi_level_per_eV_per_atom": 0.32, "mean_states_per_eV_per_atom_in_ranges_from_the_fermi_level": {"−1.5 to 0 eV": 0.43, "−0.3 to 0 eV": 0.35, "0 to 0.3 eV": 0.31, "0 to 1.5 eV": 0.35}, "shares_at_the_fermi_level_percent": {"Al 3p": 35, "La 5d": 30, "Au 5d": 9, "La 4f": 5, "the rest": 21}, "states_at_the_fermi_level_per_eV_per_atom_of_its_element": {"La 5d": 0.57, "La 4f": 0.092, "Au 5d": 0.068, "Al 3p": 0.27}}, "structure": {"cell": {"a": 4.362, "b": 5.533, "c": 9.838}, "sites": [["La", "1a", 0, 0, 0], ["La", "1g", 0, 0.5, 0.5], ["Au", "1d", 0.5, 0, 0.5], ["Au", "2q", 0, 0, 0.3159], ["Au", "2r", 0, 0.5, 0.1663], ["Al", "1f", 0.5, 0.5, 0], ["Al", "4v", 0.5, 0.2531, 0.2572]], "relaxed_in": "r²SCAN", "starting_structure": "a guess, made by putting other elements into a known structure and scaling its cell"}, "ground_state": {"method": "r²SCAN", "program": "our DFT code", "energy_above_hull_meV_per_atom": 57, "magnetic_order": "none"}, "notes_on_the_results": {"notes": ["Within 1.5 eV of the Fermi level the density of states, per eV and atom and averaged over about 0.1 eV, is highest (0.60) at the upper end of that range. Within 1.5 eV of the Fermi level it is lowest (0.26) at +0.65 eV."]}, "run_times": {"this_property": ["Our DFT code, r²SCAN single point with density of states (12 atoms, 224 k-points, 1,260-point k-mesh for the density of states): 31 s on 16 vCPUs (AMD EPYC)."]}}